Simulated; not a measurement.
{"material": "Cmc2₁ Si₂N₂O(110) on Fm-3m ScN(100)", "family": "junctions of semiconductors and insulators", "design": {"substrate": "ScN", "film": "Si2N2O", "fit": 1}, "method": "One abrupt interface between two stoichiometric slabs in vacuum, at 0 K, with the film strained to the substrate. Indices are on the axes of each space group's standard setting. Each crystal was relaxed beforehand in r²SCAN+rVV10 in VASP. The learned potential PET-MAD ranked its faces and endings, and with D3 chose the arrangement, and but for magnetic metals and some other magnets set the film's thinning and inner displacements and each slab's far face, which DFT holds as they are. r²SCAN+rVV10 in our DFT code (PAW, 480 eV, dipole correction) relaxed up to 6 Å on each side of the interface, and the same atoms of each slab alone, for up to three pairs of endings. The values are those of the pair with the highest work of separation less the cost of its two cuts, which is the potential's less what the bare slabs gain in DFT. Band edges are those of the unstrained bulk crystals in HSE06, plus any spin–orbit shift from r²SCAN in VASP, lined up by the atoms' potentials in each slab's middle, and followed to the interface along any field there.", "check_against_measurements": {"summary": "The valence offsets were compared with published measurements on 103 pairs, whatever face was measured, and the conduction offsets on 40, many of them derived from measured gaps. They were 0.91 and 0.93 eV off (root mean square). Half of the valence offsets were within 0.38 eV, but 19 missed by over 1 eV, and the worst by 3.9 eV. Sorted afterwards, those with a face that is said to be made neutral by a partly filled plane, or with a warning of a field, did no better than predicting no change, and those with a gap of over 6 eV were about 1.2 eV off. The work and the dipole are unchecked. About a fifth of the library was added after this comparison: most of its magnets, ordered alloys and semimetals, every crystal of over 24 atoms, and those with Pr, Nd or a noble gas.", "properties": {"valence offset": {"bar": "missed, with a mean error in a change of 0.92 eV, against a bar of 0.35 and 1.76 for predicting no change", "least_change_taken_as_resolved": "0.95 eV"}, "conduction offset": {"bar": "missed, with a mean error in a change of 0.70 eV, against a bar of 0.35 and 1.42 for predicting no change", "least_change_taken_as_resolved": "0.95 eV"}}}, "known_limit": "Our DFT code often warns that a k-mesh, which is shifted off Γ, lacks the crystal's symmetry. For 107 bulk crystals with that warning, the HSE06 gaps were within 0.1 eV of VASP's. Its effect on the slabs is untested.", "warnings": ["Nothing tests how far the two crystals would react in time, or whether this interface could be grown. Other faces, endings or oxygen contents can give very different values."], "substrate": {"formula": "ScN", "space_group": "Fm-3m", "lattice_lengths_A": [4.503, 4.503, 4.503], "face": "(100)", "cells_in_the_ending": 1, "outer_planes_before_relaxing": "ScN, ScN at 2.3 Å", "on_the_relaxed_bare_face": "each element's outermost atom lies at a depth of 0.0 Å for N and 0.0 Å for Sc", "hse06_gap_eV": 0.92, "r2scan_rvv10_gap_without_spin_orbit_coupling_eV": 0.32, "spin_orbit_coupling_included": false, "bare_ionisation_energy_eV": 4.23, "bare_electron_affinity_eV": 3.3}, "film": {"formula": "Si2N2O", "space_group": "Cmc2_1", "lattice_lengths_A": [8.874, 5.489, 4.849], "face": "(110)", "cells_in_the_ending": 1, "outer_planes_before_relaxing": "SiN, O at 0.6 Å, N at 1.2 Å, Si₂ at 1.6 Å", "on_the_relaxed_bare_face": "each element's outermost atom lies at a depth of 0.0 Å for N, 0.4 Å for Si and 0.5 Å for O", "note": "The lattice lengths are the unstrained crystal's, and the bare levels the strained film's.", "hse06_gap_eV": 6.65, "r2scan_rvv10_gap_without_spin_orbit_coupling_eV": 5.54, "spin_orbit_coupling_included": false, "bare_ionisation_energy_eV": 7.78, "bare_electron_affinity_eV": 1.13}, "fit": "2 cells of Si₂N₂O(110) on 5 of ScN(100), with [1-1-2] along [01-3], in 50.7 Å² and 180 atoms; the film is strained by +3.8% and −3.5% in the plane and +0.6% along its normal", "values": {"valence_offset_eV": -1.22, "conduction_offset_eV": 4.51, "work_of_separation_J_per_m2": 1.7, "shortest_distance_across_A": 1.79, "interface_dipole_eV": 2.34, "alignment": "straddling (type I), with the lower conduction edge in ScN and the higher valence edge in ScN"}, "standard_errors": {}, "definitions": {"valence_offset_eV": "The film's valence edge less the substrate's.", "conduction_offset_eV": "The film's conduction edge less the substrate's.", "work_of_separation_J_per_m2": "The energy to part the interface into two relaxed slabs, with the film still strained.", "shortest_distance_across_A": "The shortest distance between an atom of the substrate and one of the film.", "interface_dipole_eV": "How far joining raises the film's levels against the substrate's, from where a common vacuum level puts them."}, "search": ["the learned potential PET-MAD, with D3's dispersion, relaxed 32 placings, and has a work of separation of 1.93 J/m² for this one", "ScN ends, before relaxing and in one cell of its face, in ScN, ScN at 2.3 Å", "Si₂N₂O ends, before relaxing and in one cell of its face, in SiN, O at 0.6 Å, N at 1.2 Å, Si₂ at 1.6 Å"], "other_endings": [], "bonding": "shortest distance across 1.79 Å (Si–N, the film's atom first); contacts within 1.17 times their covalent radii and 0.7 Å of both atoms' shortest: Si–N 3.9 per nm² at 1.79–1.85 Å, N–Sc 3.9 per nm² at 2.08–2.15 Å, O–Sc 2.0 per nm² at 2.40 Å", "structure": {"cell_A": [[3.184, 6.369, 0.0], [-6.369, 3.184, 0.0], [0.0, 0.0, 53.76]], "symbols": "Sc N Sc N Sc N Sc N Sc N Sc N Sc N Sc N Sc N Sc N Sc N Sc N Sc N Sc N Sc N Sc N Sc N Sc N Sc N Sc N Sc N Sc N Sc N Sc N Sc N Sc N Sc N Sc N Sc N Sc N Sc N Sc N Sc N Sc N Sc N Sc N Sc N Sc N Sc N Sc N Sc N Sc N Sc N Sc N Sc N Sc N Sc N Sc N Sc N Sc N N Si O N Si Si N O Si N N Si O N Si Si N O Si N N Si O N Si Si N O Si N N Si O N Si Si N O Si N N Si O N Si Si N O Si N N Si O N Si Si N O Si N N Si O N Si Si N O Si N N Si O N Si Si N O Si N", "substrate_atoms": 100, "positions_from_the_learned_potential_A": [[-1.59, 4.78, 7.29], [-3.18, 3.18, 7.26], [-3.18, 3.18, 9.47], [-1.59, 4.78, 9.45], [-1.59, 4.78, 11.68], [-3.18, 3.18, 11.68], [-3.18, 3.18, 13.94], [-1.59, 4.78, 13.94], [-1.59, 4.78, 16.19], [-3.18, 3.18, 16.19], [-3.18, 3.18, 18.44], [-1.59, 4.78, 18.44], [-1.59, 4.78, 20.69], [-3.18, 3.18, 20.69], [-3.19, 3.19, 22.9], [-1.58, 4.79, 22.9], [-1.55, 4.76, 25.13], [-3.17, 3.19, 25.1], [-3.29, 3.25, 27.21], [-1.58, 4.84, 27.25], [-1.59, 7.96, 7.29], [-3.18, 6.37, 7.26], [-3.18, 6.37, 9.47], [-1.59, 7.96, 9.45], [-1.59, 7.96, 11.68], [-3.18, 6.37, 11.68], [-3.18, 6.37, 13.94], [-1.59, 7.96, 13.94], [-1.59, 7.96, 16.19], [-3.18, 6.37, 16.19], [-3.18, 6.37, 18.44], [-1.59, 7.96, 18.44], [-1.59, 7.96, 20.69], [-3.18, 6.37, 20.69], [-3.18, 6.36, 22.9], [-1.59, 7.96, 22.89], [-1.61, 7.95, 25.1], [-3.21, 6.38, 25.13], [-3.11, 6.23, 27.29], [-1.51, 7.91, 27.15], [-4.78, 4.78, 7.29], [-3.18, 9.55, 7.26], [-6.37, 3.18, 9.47], [-4.78, 4.78, 9.45], [-4.78, 4.78, 11.68], [0.0, 0.0, 11.68], [-6.37, 3.18, 13.94], [-4.78, 4.78, 13.94], [-4.78, 4.78, 16.19], [-6.37, 3.18, 16.19], [-6.37, 3.18, 18.44], [-4.78, 4.78, 18.44], [-4.78, 4.78, 20.69], [-6.37, 3.18, 20.69], [-0.0, 0.0, 22.91], [-4.79, 4.77, 22.9], [-4.83, 4.81, 25.12], [3.13, 6.36, 25.17], [-6.22, 3.13, 27.48], [-4.82, 4.74, 27.24], [1.59, 4.78, 7.29], [0.0, 3.18, 7.26], [0.0, 3.18, 9.47], [1.59, 4.78, 9.45], [1.59, 4.78, 11.68], [0.0, 3.18, 11.68], [0.0, 3.18, 13.94], [1.59, 4.78, 13.94], [1.59, 4.78, 16.19], [0.0, 3.18, 16.19], [0.0, 3.18, 18.44], [1.59, 4.78, 18.44], [1.59, 4.78, 20.69], [0.0, 3.18, 20.69], [-0.0, 3.19, 22.9], [1.59, 4.78, 22.94], [1.61, 4.78, 25.12], [-0.0, 3.19, 25.16], [0.0, 3.21, 27.53], [1.68, 4.65, 27.76], [-1.59, 1.59, 7.29], [0.0, 6.37, 7.26], [0.0, 6.37, 9.47], [-1.59, 1.59, 9.45], [-1.59, 1.59, 11.68], [0.0, 6.37, 11.68], [0.0, 6.37, 13.94], [-1.59, 1.59, 13.94], [-1.59, 1.59, 16.19], [0.0, 6.37, 16.19], [0.0, 6.37, 18.44], [-1.59, 1.59, 18.44], [-1.59, 1.59, 20.69], [0.0, 6.37, 20.69], [0.0, 6.37, 22.91], [-1.59, 1.59, 22.94], [-1.59, 1.6, 25.13], [0.07, 6.36, 25.2], [-0.09, 6.43, 27.4], [-1.77, 1.81, 27.66], [-3.38, 3.55, 46.5], [-4.92, 3.39, 46.12], [0.43, 1.42, 46.04], [-2.36, 8.39, 45.39], [2.31, 4.85, 45.14], [0.45, 2.54, 44.82], [-2.75, 1.63, 44.55], [-2.92, 4.18, 43.85], [-1.65, 0.92, 43.41], [-0.15, 1.83, 43.36], [-4.07, 5.62, 41.89], [0.56, 2.23, 41.84], [-1.72, 8.36, 41.29], [0.11, 0.98, 40.73], [1.61, 7.02, 40.43], [-5.04, 3.11, 40.13], [-3.49, 3.85, 39.83], [-3.73, 6.4, 39.28], [-3.98, 7.9, 38.72], [-2.47, 8.77, 38.67], [-3.19, 2.97, 37.2], [-4.93, 2.77, 37.14], [-5.61, 4.13, 36.6], [-2.19, 7.89, 36.03], [-3.87, 7.56, 35.74], [0.62, 2.05, 35.43], [-4.2, 5.98, 35.13], [-2.85, 3.76, 34.58], [1.68, 6.85, 34.06], [0.03, 1.29, 34.03], [-3.89, 5.1, 32.39], [0.72, 1.78, 32.53], [-1.45, 7.95, 31.76], [0.26, 0.58, 31.41], [1.78, 6.46, 31.19], [-4.91, 2.73, 30.63], [-3.31, 3.39, 30.09], [-3.49, 6.07, 29.65], [-4.03, 7.65, 29.39], [-2.71, 8.67, 29.36], [1.4, 5.14, 46.5], [-0.15, 4.98, 46.12], [-1.17, 6.2, 46.04], [-0.77, 3.62, 45.39], [-2.46, 3.26, 45.14], [-1.14, 7.32, 44.82], [-4.34, 6.41, 44.55], [1.86, 5.77, 43.85], [-3.25, 5.7, 43.41], [-1.75, 6.61, 43.36], [0.7, 7.21, 41.89], [-1.03, 7.0, 41.84], [-0.12, 3.58, 41.29], [-1.48, 5.76, 40.73], [-3.16, 5.43, 40.43], [-0.26, 4.7, 40.13], [1.28, 5.44, 39.83], [-2.14, 1.63, 39.28], [-2.39, 3.12, 38.72], [-0.88, 3.99, 38.67], [1.58, 4.56, 37.2], [-0.15, 4.36, 37.14], [-0.84, 5.72, 36.6], [-0.6, 3.12, 36.03], [-2.28, 2.78, 35.74], [-0.97, 6.83, 35.43], [0.57, 7.57, 35.13], [1.93, 5.35, 34.58], [-3.1, 5.25, 33.97], [-1.62, 6.19, 33.93], [0.84, 6.74, 32.59], [-0.89, 6.57, 32.4], [-0.0, 3.21, 32.3], [-1.35, 5.31, 31.28], [-3.0, 4.98, 30.84], [-0.12, 4.12, 30.95], [1.41, 4.85, 30.73], [0.97, 7.28, 30.03], [-1.92, 2.37, 29.39], [-0.48, 3.16, 29.62]], "relaxed_positions_A": [[-1.59, 4.78, 7.29], [-3.18, 3.18, 7.26], [-3.18, 3.18, 9.47], [-1.59, 4.78, 9.45], [-1.59, 4.78, 11.68], [-3.18, 3.18, 11.68], [-3.18, 3.18, 13.94], [-1.59, 4.78, 13.94], [-1.59, 4.78, 16.19], [-3.18, 3.18, 16.19], [-3.18, 3.18, 18.44], [-1.59, 4.78, 18.44], [-1.59, 4.78, 20.69], [-3.18, 3.18, 20.69], [-3.19, 3.19, 22.93], [-1.58, 4.79, 22.92], [-1.55, 4.76, 25.16], [-3.17, 3.19, 25.14], [-3.29, 3.26, 27.27], [-1.57, 4.85, 27.29], [-1.59, 7.96, 7.29], [-3.18, 6.37, 7.26], [-3.18, 6.37, 9.47], [-1.59, 7.96, 9.45], [-1.59, 7.96, 11.68], [-3.18, 6.37, 11.68], [-3.18, 6.37, 13.94], [-1.59, 7.96, 13.94], [-1.59, 7.96, 16.19], [-3.18, 6.37, 16.19], [-3.18, 6.37, 18.44], [-1.59, 7.96, 18.44], [-1.59, 7.96, 20.69], [-3.18, 6.37, 20.69], [-3.18, 6.36, 22.93], [-1.58, 7.96, 22.91], [-1.61, 7.96, 25.14], [-3.2, 6.38, 25.16], [-3.09, 6.24, 27.35], [-1.48, 7.92, 27.19], [-4.78, 4.78, 7.29], [-3.18, 9.55, 7.26], [-6.37, 3.18, 9.47], [-4.78, 4.78, 9.45], [-4.78, 4.78, 11.68], [0.0, 0.0, 11.68], [-6.37, 3.18, 13.94], [-4.78, 4.78, 13.94], [-4.78, 4.78, 16.19], [-6.37, 3.18, 16.19], [-6.37, 3.18, 18.44], [-4.78, 4.78, 18.44], [-4.78, 4.78, 20.69], [-6.37, 3.18, 20.69], [-0.0, 0.0, 22.93], [-4.79, 4.77, 22.91], [-4.82, 4.81, 25.16], [3.13, 6.36, 25.2], [-6.23, 3.15, 27.55], [-4.81, 4.74, 27.28], [1.59, 4.78, 7.29], [0.0, 3.18, 7.26], [0.0, 3.18, 9.47], [1.59, 4.78, 9.45], [1.59, 4.78, 11.68], [0.0, 3.18, 11.68], [0.0, 3.18, 13.94], [1.59, 4.78, 13.94], [1.59, 4.78, 16.19], [0.0, 3.18, 16.19], [0.0, 3.18, 18.44], [1.59, 4.78, 18.44], [1.59, 4.78, 20.69], [0.0, 3.18, 20.69], [0.0, 3.19, 22.93], [1.59, 4.78, 22.95], [1.61, 4.79, 25.16], [-0.0, 3.19, 25.18], [-0.0, 3.21, 27.57], [1.67, 4.65, 27.79], [-1.59, 1.59, 7.29], [0.0, 6.37, 7.26], [0.0, 6.37, 9.47], [-1.59, 1.59, 9.45], [-1.59, 1.59, 11.68], [0.0, 6.37, 11.68], [0.0, 6.37, 13.94], [-1.59, 1.59, 13.94], [-1.59, 1.59, 16.19], [0.0, 6.37, 16.19], [0.0, 6.37, 18.44], [-1.59, 1.59, 18.44], [-1.59, 1.59, 20.69], [0.0, 6.37, 20.69], [0.0, 6.37, 22.93], [-1.59, 1.6, 22.95], [-1.59, 1.6, 25.17], [0.07, 6.36, 25.22], [-0.07, 6.44, 27.46], [-1.75, 1.8, 27.68], [-3.4, 3.52, 46.55], [-4.95, 3.36, 46.17], [0.4, 1.39, 46.09], [-2.39, 8.36, 45.44], [2.28, 4.82, 45.19], [0.42, 2.51, 44.87], [-2.78, 1.6, 44.6], [-2.95, 4.15, 43.9], [-1.68, 0.89, 43.46], [-0.18, 1.8, 43.42], [-4.1, 5.59, 41.94], [0.54, 2.2, 41.89], [-1.75, 8.33, 41.34], [0.08, 0.95, 40.78], [1.59, 6.99, 40.48], [-5.07, 3.08, 40.18], [-3.52, 3.82, 39.88], [-3.76, 6.38, 39.33], [-4.01, 7.87, 38.77], [-2.5, 8.74, 38.72], [-3.22, 2.94, 37.25], [-4.96, 2.74, 37.19], [-5.64, 4.1, 36.65], [-2.22, 7.86, 36.09], [-3.9, 7.53, 35.79], [0.59, 2.03, 35.48], [-4.23, 5.95, 35.18], [-2.88, 3.73, 34.63], [1.65, 6.82, 34.12], [0.01, 1.26, 34.07], [-3.91, 5.07, 32.44], [0.7, 1.74, 32.57], [-1.48, 7.93, 31.82], [0.23, 0.55, 31.44], [1.76, 6.43, 31.24], [-4.93, 2.7, 30.68], [-3.32, 3.36, 30.13], [-3.54, 6.03, 29.7], [-4.05, 7.62, 29.44], [-2.71, 8.61, 29.39], [1.37, 5.11, 46.55], [-0.17, 4.95, 46.17], [-1.2, 6.17, 46.09], [-0.8, 3.59, 45.44], [-2.49, 3.23, 45.19], [-1.17, 7.29, 44.87], [-4.37, 6.38, 44.6], [1.83, 5.74, 43.9], [-3.27, 5.67, 43.46], [-1.77, 6.58, 43.42], [0.67, 7.18, 41.94], [-1.06, 6.98, 41.89], [-0.15, 3.56, 41.34], [-1.51, 5.73, 40.78], [-3.19, 5.4, 40.48], [-0.29, 4.67, 40.18], [1.25, 5.41, 39.88], [-2.16, 1.6, 39.33], [-2.42, 3.09, 38.77], [-0.91, 3.97, 38.72], [1.55, 4.53, 37.25], [-0.18, 4.33, 37.19], [-0.86, 5.69, 36.65], [-0.63, 3.09, 36.09], [-2.31, 2.76, 35.79], [-1.0, 6.8, 35.48], [0.54, 7.55, 35.18], [1.9, 5.32, 34.63], [-3.13, 5.22, 34.03], [-1.65, 6.15, 33.98], [0.81, 6.72, 32.63], [-0.92, 6.55, 32.46], [-0.03, 3.17, 32.33], [-1.38, 5.28, 31.33], [-3.03, 4.95, 30.9], [-0.15, 4.1, 31.0], [1.39, 4.83, 30.78], [0.96, 7.25, 30.05], [-1.93, 2.35, 29.44], [-0.5, 3.16, 29.66]], "largest_force_eV_per_A": 0.048}, "run_times": ["structure search with the learned potential PET-MAD and D3 (180 atoms): 378 s on 16 vCPUs (AMD EPYC).", "r²SCAN+rVV10 potentials and edges of a bulk crystal in our DFT code, 2 runs (2 to 10 atoms): 3 to 12 s each on 16 vCPUs (AMD EPYC).", "HSE06 band edges of a bulk crystal in our DFT code, 2 runs (2 to 10 atoms): 4 to 7 s each on 16 vCPUs (AMD EPYC).", "r²SCAN+rVV10 relaxation of a slab in our DFT code, 3 runs (80 to 180 atoms): 43 to 499 s each on 16 vCPUs (Intel Xeon).", "r²SCAN+rVV10 single point of a slab in our DFT code, 3 runs (80 to 180 atoms): 87 to 360 s each on 16 vCPUs (Intel Xeon)."]}